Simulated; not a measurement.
{"series": "Adsorption of the chlorosilanes on β-Si₃N₄(0001) with 6.0 Cl and 6.0 NH per nm², beyond DFT", "what_changes": "the number of Cl", "about": "These values are gathered from the members' own records, and the series may have further members that aren't given here. A pair of members is compared in the methods that have both. The methods disagree on it if two put it in opposite orders, each by more than any stated margin, and it's otherwise too close to tell if one is within that margin. Signs are counted likewise. A percentage is null where the mean size is within the margin. Agreement between methods doesn't show that they're right.", "quantities": [{"quantity": "adsorption energy, in eV", "methods_and_checks": ["Plane-wave PAW DFT, with one adsorbate in a periodic slab's cell. A learned potential proposed the poses, r²SCAN+rVV10 relaxed the best, and the other functionals took its lowest structure, which they relaxed again on metals and left as it was elsewhere, so another form may be lower in them. Each value is for the lowest structure found in which the adsorbate stays whole, counted from the clean slab and the free adsorbate, and is negative for binding. A member that reacted in every start, or in effect in its lowest structure, is missing. Reactions weren't searched for and no barrier was calculated, so a member with no remark on a lower product may be only metastable too. Members can also differ in their cell, as each one's coverage shows, and unlike surfaces in their slab's thickness and in how fully they're ended. The methods beyond DFT are single points on r²SCAN+rVV10's structures. The RPA takes the whole slab and PBEsol's orbitals, and rSE adds renormalised single excitations. A CCSD(T)-corrected value is RPA+rSE's on the slab, or failing that r²SCAN+rVV10's, plus CCSD(T)'s difference from it on a capped cluster."], "members": [{"member": "SiH4", "note": "0.7 per nm²; no bond to the surface; in r²SCAN+rVV10 its class is unchecked against measurements; in CCSD(T) its class is unchecked against measurements", "CCSD(T)-corrected": -0.15, "RPA+rSE": -0.14, "RPA": -0.11, "r²SCAN+rVV10": -0.14, "rev-vdW-DF2": -0.14, "RPBE-D3": -0.16, "HSE06-D3": -0.2, "ωB97M-V": -0.17}, {"member": "SiCl4", "note": "0.7 per nm²; no bond to the surface; in r²SCAN+rVV10 its class is unchecked against measurements; in CCSD(T) its class is unchecked against measurements", "CCSD(T)-corrected": -0.32, "RPA+rSE": -0.31, "RPA": -0.26, "r²SCAN+rVV10": -0.31, "rev-vdW-DF2": -0.29, "RPBE-D3": -0.3, "HSE06-D3": -0.41, "ωB97M-V": -0.36}], "agreement": {"margin": 0.05, "all methods": {"on_each_member's_sign": {"agree": 2, "disagree": 0}, "on_each_pair's_order": {"agree": 1, "disagree": 0}}, "RPA+rSE against CCSD(T)-corrected": {"on_each_member's_sign": {"agree": 2, "disagree": 0}, "on_each_pair's_order": {"agree": 1, "disagree": 0}, "mean_difference": 0.01, "mean_absolute_difference_as_percent_of_the_mean_size": 4.3, "mean_absolute_difference_in_changes_between_members_as_percent_of_their_mean_size": 0.0}, "RPA against CCSD(T)-corrected": {"on_each_member's_sign": {"agree": 2, "disagree": 0}, "on_each_pair's_order": {"agree": 1, "disagree": 0}, "mean_difference": 0.05, "mean_absolute_difference_as_percent_of_the_mean_size": 21.3, "mean_absolute_difference_in_changes_between_members_as_percent_of_their_mean_size": 11.8}, "r²SCAN+rVV10 against CCSD(T)-corrected": {"on_each_member's_sign": {"agree": 2, "disagree": 0}, "on_each_pair's_order": {"agree": 1, "disagree": 0}, "mean_difference": 0.01, "mean_absolute_difference_as_percent_of_the_mean_size": 4.3, "mean_absolute_difference_in_changes_between_members_as_percent_of_their_mean_size": 0.0}, "rev-vdW-DF2 against CCSD(T)-corrected": {"on_each_member's_sign": {"agree": 2, "disagree": 0}, "on_each_pair's_order": {"agree": 1, "disagree": 0}, "mean_difference": 0.02, "mean_absolute_difference_as_percent_of_the_mean_size": 8.5, "mean_absolute_difference_in_changes_between_members_as_percent_of_their_mean_size": 11.8}, "RPBE-D3 against CCSD(T)-corrected": {"on_each_member's_sign": {"agree": 2, "disagree": 0}, "on_each_pair's_order": {"agree": 1, "disagree": 0}, "mean_difference": 0.005, "mean_absolute_difference_as_percent_of_the_mean_size": 6.4, "mean_absolute_difference_in_changes_between_members_as_percent_of_their_mean_size": 17.6}, "HSE06-D3 against CCSD(T)-corrected": {"on_each_member's_sign": {"agree": 2, "disagree": 0}, "on_each_pair's_order": {"agree": 1, "disagree": 0}, "mean_difference": -0.07, "mean_absolute_difference_as_percent_of_the_mean_size": 29.8, "mean_absolute_difference_in_changes_between_members_as_percent_of_their_mean_size": 23.5}, "ωB97M-V against CCSD(T)-corrected": {"on_each_member's_sign": {"agree": 2, "disagree": 0}, "on_each_pair's_order": {"agree": 1, "disagree": 0}, "mean_difference": -0.03, "mean_absolute_difference_as_percent_of_the_mean_size": 12.8, "mean_absolute_difference_in_changes_between_members_as_percent_of_their_mean_size": 11.8}}}]}